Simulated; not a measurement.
{"formula": "Sc2SeS", "space_group": "P6_3/mmc", "property": "plasma frequency and Fermi velocity", "method": {"name": "r²SCAN", "program": "The DFT code and BoltzTraP2 26.3.1", "known_error": "In our tests on 28 metals, its plasma frequencies missed the measured ones by 13% in the median and were mostly too high, most of all in the magnets Fe and FeSn, at 1.7 and 2.6 times the measured."}, "notes": ["BoltzTraP2 interpolated the bands from 144 irreducible k-points. The sums over the Fermi surface are at 300 K, without spin–orbit coupling. The plasma frequency is Drude's, unscreened. All electrons are taken to have one mean free path λ, which isn't calculated. Correlations that make electrons heavier are left out."], "caution": "The crystal's structure or ground state is in some doubt; see the notes after the results.", "values": {"plasma_frequency_eV": 2.66, "rms_fermi_velocity_1e5_m_per_s": 3.8, "resistivity_times_mean_free_path_1e-16_ohm_m2": 31.2, "lowest_plasma_frequency_eV": 1.79, "highest_plasma_frequency_eV": 3.01, "resistivity_times_mean_free_path_along_best_axis_1e-16_ohm_m2": 25.6, "resistivity_times_mean_free_path_along_worst_axis_1e-16_ohm_m2": 55.2}, "structure": {"cell": {"a": 3.722, "c": 12.607}, "sites": [["Sc", "4f", "1/3", "2/3", 0.6101], ["Se", "2c", "1/3", "2/3", 0.25], ["S", "2a", 0, 0, 0]], "relaxed_in": "r²SCAN", "starting_structure": "a guess, made by putting other elements into another crystal's structure, and relaxing or resizing it with learned potentials"}, "ground_state": {"method": "r²SCAN", "program": "dft", "energy_above_hull_meV_per_atom": 0, "magnetic_order": "none"}, "notes_on_the_results": {"notes": ["The plasma frequency is 3.01 eV in the ab plane and 1.79 along c, with a root mean square of 2.66.", "The resistivity times λ is 25.6 × 10⁻¹⁶ Ω m² in the ab plane and 55.2 along c, with a harmonic mean of 31.2.", "The remaining notes are on the crystal's structure and ground state.", "Learned potentials relaxed some other structures of this formula and put them higher, and DFT didn't calculate them, so one may still be lower."]}, "run_times": {"this_property": ["r²SCAN single point with band energies, 2 runs (8 atoms, 484 k-points): 12 s (bands at 60 k-points) and 19 s (bands at 144 k-points) on 4 vCPUs (AMD EPYC).", "r²SCAN single point with band energies (8 atoms, 484 k-points, bands at 320 k-points): 11 s on 16 vCPUs (Intel Xeon).", "BoltzTraP2, band interpolation and Boltzmann transport, 2 runs (8 atoms, 6 bands): 4 s (60 irreducible k-points) and 4 s (144 irreducible k-points) on 4 vCPUs (AMD EPYC).", "Together these used 5.5 vCPU-minutes."]}}